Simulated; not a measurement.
{"property": "nucleation of a metal on a surface: a small cluster, flat against heaped", "metal": "Pt", "atoms": 4, "substrate": "Si(111), with one CH₃ on each top Si atom", "series": ["Pt clusters on Si(111), with one CH₃ on each top Si atom, by the number of atoms", "Clusters of 4 atoms on Si(111), with one CH₃ on each top Si atom, by the metal", "Clusters of 4 Pt atoms, by the substrate"], "slab": "The slab was cut from the bulk crystal, with 3 bilayers and an H-capped back. The lowest bilayer and its H are held. Its cell has 99 atoms. A cluster on top may be only metastable, and bindings can't be compared between metals here.", "method": "Plane-wave PAW DFT, with a dipole correction, a 2×2 k-mesh and 0.03 eV of Gaussian smearing, from which the energies are extrapolated to none. r²SCAN+rVV10 (cutoff 570 eV) chose the structures. PBEsol (510 eV) and rev-vdW-DF2 (510 eV) relaxed those again wherever they give a value, with no wider search. All are on r²SCAN+rVV10's lattice. HSE06+D3(BJ) (510 eV) gives single points on r²SCAN+rVV10's structures. In the DFT code each final energy had a search for lower electronic states with collinear spins, which doesn't try every magnetic order. There is no spin–orbit, zero-point or thermal term, and no vibrations were calculated. The free atom is in each method's lowest state, which needn't be the real atom's.", "search": "The learned potentials PET-MAD-S v1.6.0 and PET-OMat-S v1.0.0 (with D3) and a third one relaxed 522 random, grown and altered starts, some of them as deep as the lone adatom, and any that split or came within 4.3 Å of its periodic image was dropped. r²SCAN+rVV10 at 450 eV on a 1×1 k-mesh shifted off Γ began to relax 24 of their low structures, and went on with 11, of which 5 had the full settings. A potential also chose some of the relaxations' steps, but every structure here ends on DFT's own forces (at most 0.06 eV/Å, or 0.08 in the other relaxed methods).", "definitions": "A cluster is heaped if an atom sits on top of others, or stands over 1.2 Å above one and clearly further from the slab, so an upright one counts. Any other is called flat, and can be tilted, puckered or even three-dimensional. Either may be a saddle. One under which a bond of the slab has parted counts apart, as reacted. Reactions, alloying and defects weren't searched for. But for their difference, the energies are of the lower of flat and heaped, and a positive binding is a gain.", "known_errors": "This method missed our own marks against measurements. In r²SCAN+rVV10, dimers' binding on metals had a median error of 47% (0.09 eV; always guessing the measured median gives 34%), too strong in 6 of 14, with the right sign in 10 of 11 changes over 0.1 eV. Lone atoms' binding, nearly all on metals, had a median error of 26% (0.53 eV; always guessing the measured median gives 15%), too strong in 21 of 26, with the right sign in 48 of 62 changes over 0.1 eV. Whether the flat cluster of six is the lower gave the observed wetting in 50 of 59 pairs, and wrongly said 'wets' in 9 and 'does not wet' in 0, while guessing that metals alone are wetted gets 50. No nitride, silica or passivated face was among these. A search of twice the effort from another seed, on 25 random pairs of this sort, ended over 0.1 eV lower for 8 of 129 structures and as much higher for 1 (by at most 1.2 eV, or 11% of that one's binding against free atoms). It found 6 forms that the first hadn't, and missed 3. With a denser mesh (and a metal one layer thicker) or a wider sheet, the binding per atom of 12 clusters of four against free atoms moved by at most 0.09 eV (2%). Heaped less flat moved by at most 0.11 eV (10% of its mean size), but for one case whose new search missed the lowest heap, by 2.0 eV.", "doubts": ["Some of these results are doubtful; see the notes after them."], "energies_eV": {"binding per atom, against lone adatoms": {"PBEsol": -0.91, "rev-vdW-DF2": -0.84}, "binding of the last atom, against a lone adatom": {"rev-vdW-DF2": -1.02}, "energy per atom over the bulk metal": {"PBEsol": 2.77, "rev-vdW-DF2": 2.72}, "binding per atom, against free atoms": {"PBEsol": 3.64, "rev-vdW-DF2": 3.19}, "binding against two clusters, of 2 and 2 atoms": {"PBEsol": 3.97, "rev-vdW-DF2": 3.25}}, "agreement_on_the_sign": {"binding per atom, against lone adatoms": "all 4 methods agree"}, "forms_not_found": {"flat": "Of the flat structures that r²SCAN+rVV10 followed, 8 became heaped."}, "reacted_over_the_lowest_intact_in_r²SCAN+rVV10_eV": -5.66, "structures_in_r²SCAN+rVV10": {"surface_cell_ang": [[11.53, 0.0], [-5.77, 9.99]], "heaped": {"shape": "three-dimensional", "raised_atoms": 1, "distances_between_neighbours_ang": [2.49, 2.52, 2.53, 2.56, 2.57, 2.8], "each_atom's_nearest_in_the_slab_ang": ["H 1.85, H 2.07, C 2.30", "H 4.18", "H 1.79, C 2.31", "H 1.81, C 2.33"], "heights_over_the_clean_slab's_highest_atom_but_H_ang": [1.98, 3.96, 1.95, 1.96], "largest_move_of_a_slab_atom_but_H_ang": 0.47, "bader_charge_e": -0.17, "atoms'_Hirshfeld_moments_muB": [0.5, 0.2, 0.5, 0.7], "moment_of_the_cell_muB": 2.0, "highest_filled_and_lowest_empty_level_on_the_mesh_from_the_vacuum_eV": [-4.37, -3.73], "binding_within_the_cluster_lifted_off_and_frozen_eV": 11.02, "binding_of_that_frozen_cluster_to_the_slab_eV": 2.03, "distance_to_its_periodic_image_ang": 8.7, "atoms_from_its_middle_ang": ["Pt 1.37 -0.76 -0.48", "Pt -0.01 -0.04 1.50", "Pt -1.42 -0.64 -0.51", "Pt 0.07 1.45 -0.50"], "nearest_slab_atoms_ang": ["H -2.29 -0.31 -2.04", "H 0.64 1.86 -2.17", "H 2.36 -0.45 -2.01", "H 1.25 -2.00 -2.13", "H -1.59 -2.10 -2.14", "H -1.22 2.30 -2.20", "C 2.14 -1.46 -2.53", "C -2.34 -1.38 -2.50", "C -0.21 2.54 -2.54", "H 0.03 3.58 -2.34", "H -3.34 -1.76 -2.31", "H 3.01 -2.09 -2.42", "H 2.77 1.80 -2.05", "H -3.28 1.51 -2.02"]}, "reacted": {"shape": "planar", "distances_between_neighbours_ang": [2.62, 2.66, 2.69, 2.9], "each_atom's_nearest_in_the_slab_ang": ["H 2.30, Si 2.31, Si 2.32, Si 2.37", "C 2.02, Si 2.27", "C 2.08, Si 2.28", "C 2.04, Si 2.26"], "heights_over_the_clean_slab's_highest_atom_but_H_ang": [-0.98, 0.07, -0.46, 0.05], "slab_bonds_parted": {"C–Si": 3}, "largest_move_of_a_slab_atom_but_H_ang": 1.78, "atoms'_Hirshfeld_moments_muB": [0.0, 0.0, 0.0, 0.0], "moment_of_the_cell_muB": 0.0, "highest_filled_and_lowest_empty_level_on_the_mesh_from_the_vacuum_eV": [-4.23, -3.25], "distance_to_its_periodic_image_ang": 7.9, "atoms_from_its_middle_ang": ["Pt -1.65 1.03 -0.65", "Pt 0.77 1.56 0.40", "Pt -0.80 -1.70 -0.13", "Pt 1.68 -0.89 0.38"], "nearest_slab_atoms_ang": ["C 0.14 3.18 1.43", "C 3.36 -0.44 1.46", "C -0.72 -1.36 1.92", "Si 2.67 -0.73 -1.64", "Si 0.81 2.55 -1.64", "Si -1.00 -0.63 -2.13", "H -2.62 2.14 1.11", "Si -2.92 2.81 -1.38", "Si -3.07 0.36 -2.43", "Si -1.02 -3.08 -2.16", "H 0.27 -1.23 2.38", "H 1.56 -3.40 0.79", "H -0.55 2.80 2.20", "H -1.15 -2.28 2.34", "H 3.58 -1.33 2.06", "H 1.01 3.62 1.93", "H 3.12 0.40 2.12", "H -0.06 -4.09 0.78", "H -0.38 3.95 0.86", "H -1.33 -0.51 2.21", "C -3.14 2.94 0.55", "H 4.24 -0.18 0.88", "H 3.58 2.44 0.69", "H -3.62 -1.01 0.54", "C 0.96 -4.22 0.39", "H -3.38 -3.21 0.81", "H 4.39 -2.60 0.46", "Si 0.96 0.45 -2.68", "Si 0.94 -4.18 -1.52", "Si -1.04 3.86 -2.30", "H -2.26 -4.58 0.81"]}}, "states_in_HSE06+D3(BJ)": {"heaped": {"moment_of_the_cell_muB": 2.0, "highest_filled_and_lowest_empty_level_on_the_mesh_from_the_vacuum_eV": [-4.8, -3.42]}, "clean slab": {"band_edges_from_the_vacuum_on_a_3x3_mesh_through_Gamma_eV": [-4.23, -2.56]}}, "lone_adatom": {"binding_against_the_free_atom_eV": {"PBEsol": 4.56, "rev-vdW-DF2": 4.03}, "in_r²SCAN+rVV10": {"each_atom's_nearest_in_the_slab_ang": ["C 2.03, Si 2.16"], "heights_over_the_clean_slab's_highest_atom_but_H_ang": [-0.3], "slab_bonds_parted": {"C–Si": 1}, "largest_move_of_a_slab_atom_but_H_ang": 1.62, "atoms'_Hirshfeld_moments_muB": [0.0], "moment_of_the_cell_muB": 0.0, "highest_filled_and_lowest_empty_level_on_the_mesh_from_the_vacuum_eV": [-4.24, -3.23]}}, "free_atom's_unpaired_electrons": {"r²SCAN+rVV10": 2.0, "PBEsol": 2.0, "rev-vdW-DF2": 2.0, "HSE06+D3(BJ)": 2.0}, "bulk_metal_cohesive_energy_eV": {"r²SCAN+rVV10": 6.11, "PBEsol": 6.41, "rev-vdW-DF2": 5.9}, "clean_slab_in_r²SCAN+rVV10": {"band_edges_from_the_vacuum_on_a_3x3_mesh_through_Gamma_eV": [-3.96, -2.72]}, "other_runs": "Those of the lone adatom, the clean slab and the other references are in this pair's record of two atoms, and each smaller cluster's in its own.", "notes_on_the_results": {"doubts": ["Under the heaped cluster of 3, a slab atom over 4.5 Å away moved by 0.4 Å, so its energy may include a change of the surface itself.", "The lone adatom has reacted with the surface and this cluster hasn't, so its bindings against lone adatoms include the cost of undoing that, and don't say how atoms bind when they meet on the intact surface.", "The lowest cluster of 3 lies at another depth than this size's, by over 1.5 Å. So a binding that counts from such a one includes a change of place, and can be large and of either sign.", "No structure on an intact surface was found with 1 Pt, so the energies use the reacted one, and include its reaction.", "With 2, 3 and 4 Pt a reacted structure lies lower in r²SCAN+rVV10, so the intact ones that the energies use are only metastable.", "The program questioned the state or energy of the free atom in PBEsol (fractionally_occupied_shell) and the free atom in rev-vdW-DF2 (fractionally_occupied_shell)."]}, "run_times": ["relaxations with a learned potential, and not DFT, 4 runs (103 atoms): 1 to 25 s each on one shared H100.", "search for a cluster's structures on the learned potential PET-MAD-S v1.6.0 (103 atoms): 827 s on 8 vCPUs (AMD EPYC).", "search for a cluster's structures on the learned potential PET-OMat-S v1.0.0 (103 atoms): 887 s on 8 vCPUs (AMD EPYC).", "r²SCAN+rVV10 points of a first look at a cluster (first steps chosen on PET-MAD-S v1.6.0, corrected to them), in the DFT code, 6 runs (103 atoms): 94 to 314 s each on 8 vCPUs (AMD EPYC, Intel Xeon).", "r²SCAN+rVV10 points of a first look at a cluster (first steps chosen on PET-OMat-S v1.0.0, corrected to them), in the DFT code, 12 runs (103 atoms): 79 to 429 s each on 8 vCPUs (AMD EPYC, Intel Xeon).", "r²SCAN+rVV10 points of a first look at a cluster, in the DFT code, 4 runs (103 atoms): 117 to 167 s each on 8 vCPUs (Intel Xeon).", "r²SCAN+rVV10 points that relax a cluster (first steps chosen on PET-OMat-S v1.0.0, corrected to them), in the DFT code, 6 runs (103 atoms): 402 to 2,342 s each on 8 vCPUs (AMD EPYC 9755, Intel Xeon).", "r²SCAN+rVV10 points that relax a cluster (first steps chosen on PET-MAD-S v1.6.0, corrected to them), in the DFT code, 4 runs (103 atoms): 36 to 1,062 s each on 8 vCPUs (AMD EPYC, AMD EPYC 9755, Intel Xeon).", "r²SCAN+rVV10 points that relax a cluster, with the search for lower states (first steps chosen on PET-MAD-S v1.6.0, corrected to them), in the DFT code, 3 runs (103 atoms): 382 to 594 s each on 16 vCPUs (AMD EPYC, Intel Xeon).", "r²SCAN+rVV10 points that relax a cluster, with the search for lower states (first steps chosen on PET-OMat-S v1.0.0, corrected to them), in the DFT code (103 atoms): 373 s on 16 vCPUs (AMD EPYC).", "search for a cluster's structures at the lone adatom's depth, on the learned potential PET-MAD-S v1.6.0, 2 runs (103 atoms): 340 to 442 s each on 16 vCPUs (AMD EPYC, Intel Xeon).", "search for a cluster's structures at the lone adatom's depth, on the learned potential PET-OMat-S v1.0.0, 2 runs (103 atoms): 200 to 282 s each on 16 vCPUs (AMD EPYC, Intel Xeon).", "r²SCAN+rVV10 points of a first look at a cluster (first steps chosen on PET-MAD-S v1.6.0, corrected to them), in the DFT code (103 atoms): 21 s on one H100.", "r²SCAN+rVV10 points of a first look at a cluster (first steps chosen on PET-OMat-S v1.0.0, corrected to them), in the DFT code (103 atoms): 22 s on one H100.", "r²SCAN+rVV10 points that relax a cluster (first steps chosen on PET-MAD-S v1.6.0, corrected to them), in the DFT code (103 atoms): 31 s on one H100.", "r²SCAN+rVV10 points that relax a cluster, with the search for lower states (first steps chosen on PET-MAD-S v1.6.0, corrected to them), in the DFT code (103 atoms): 43 s on one H100.", "PBEsol points that relax a cluster, with the search for lower states (first steps chosen on PET-MAD-S v1.6.0, corrected to them), in the DFT code (103 atoms): 288 s on 16 vCPUs (AMD EPYC).", "rev-vdW-DF2 points that relax a cluster, with the search for lower states (first steps chosen on PET-MAD-S v1.6.0, corrected to them), in the DFT code (103 atoms): 237 s on 16 vCPUs (AMD EPYC).", "HSE06+D3(BJ) single point of a cluster on its slab, with the search for lower states, in the DFT code (103 atoms): 953 s on 32 vCPUs (AMD EPYC).", "r²SCAN+rVV10 single points of a cluster lifted off its slab, with the search for lower states, in the DFT code (4 atoms): 364 s on 8 vCPUs (AMD EPYC 9755)."]}